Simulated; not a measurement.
{"material": "P-3m1 ZrSe₂(0001) on I4₁/a CaWO₄(112)", "family": "junctions of semiconductors and insulators", "design": {"substrate": "CaWO4", "film": "ZrSe2", "fit": 1}, "method": "One abrupt interface between two stoichiometric slabs in vacuum, at 0 K, with the film strained to the substrate. Each crystal was relaxed beforehand in r²SCAN+rVV10 in VASP. The learned potential PET-MAD ranked its faces and endings, and with D3 chose the arrangement, and but for a ferromagnet set the film's thinning and inner displacements and each slab's far face, which DFT holds as they are. r²SCAN+rVV10 in our DFT code (PAW, 480 eV, dipole correction) relaxed up to 6 Å on each side of the interface, and the same atoms of each slab alone, for up to three pairs of endings. The values are those of the pair with the highest work of separation less what its two cuts cost in the potential. Band edges are those of the unstrained bulk crystals in HSE06, plus any spin–orbit shift from r²SCAN in VASP, lined up by the atoms' potentials in each slab's middle, and followed to the interface along any field there.", "check_against_measurements": {"summary": "The valence offsets were compared with published measurements on 103 pairs, whatever face was measured, and the conduction offsets on 40, many of them derived from measured gaps. They were 0.91 and 0.93 eV off (root mean square). Half of the valence offsets were within 0.38 eV, but 19 missed by over 1 eV, and the worst by 3.9 eV. Sorted afterwards, those with a face that is said to be made neutral by a partly filled plane, or with a warning of a field, did no better than predicting no change, and those with a gap of over 6 eV were about 1.2 eV off. The work and the dipole are unchecked. About a fifth of the library was added after this comparison: most of its magnets, ordered alloys and semimetals, every crystal of over 24 atoms, and those with Pr, Nd or a noble gas.", "properties": {"valence offset": {"bar": "missed, with a mean error in a change of 0.92 eV, against a bar of 0.35 and 1.76 for predicting no change", "least_change_taken_as_resolved": "0.95 eV"}, "conduction offset": {"bar": "missed, with a mean error in a change of 0.70 eV, against a bar of 0.35 and 1.42 for predicting no change", "least_change_taken_as_resolved": "0.95 eV"}}}, "known_limit": "Our DFT code often warns that a k-mesh, which is shifted off Γ, lacks the crystal's symmetry. For 107 bulk crystals with that warning, the HSE06 gaps were within 0.1 eV of VASP's. Its effect on the slabs is untested.", "warnings": ["Nothing tests whether the two crystals would react, or whether this interface could be grown. Other faces, endings or oxygen contents can give very different values."], "substrate": {"formula": "CaWO4", "space_group": "I4_1/a", "lattice_lengths_A": [5.222, 5.222, 11.258], "face": "(112)", "cells_in_the_ending": 1, "outer_planes_before_relaxing": "O, O₂ at 1.0 Å, Ca₂W₂O at 1.7 Å, O at 2.0 Å", "hse06_gap_eV": 5.58, "spin_orbit_coupling_included": true, "bare_ionisation_energy_eV": 8.58, "bare_electron_affinity_eV": 3.0}, "film": {"formula": "ZrSe2", "space_group": "P-3m1", "lattice_lengths_A": [3.796, 3.796, 6.192], "face": "(0001)", "cells_in_the_ending": 1, "outer_planes_before_relaxing": "Se, Zr at 1.6 Å", "hse06_gap_eV": 0.85, "spin_orbit_coupling_included": true, "bare_ionisation_energy_eV": 5.95, "bare_electron_affinity_eV": 5.1}, "fit": "4 cells of ZrSe₂(0001) on 1 of CaWO₄(112), with [1-100] along [11-1], in 49.7 Å² and 120 atoms; the film is strained by +2.4% and −2.7% in the plane and +0.7% along its normal", "values": {"valence_offset_eV": 2.55, "conduction_offset_eV": -2.19, "work_of_separation_J_per_m2": 0.27, "shortest_distance_across_A": 2.86, "interface_dipole_eV": -0.08, "alignment": "straddling (type I), with the lower conduction edge in ZrSe₂ and the higher valence edge in ZrSe₂"}, "standard_errors": {}, "definitions": {"valence_offset_eV": "The film's valence edge less the substrate's.", "conduction_offset_eV": "The film's conduction edge less the substrate's.", "work_of_separation_J_per_m2": "The energy to part the interface into two relaxed slabs, with the film still strained.", "shortest_distance_across_A": "The shortest distance between an atom of the substrate and one of the film.", "interface_dipole_eV": "How far joining raises the film's levels against the substrate's, from where a common vacuum level puts them."}, "search": ["the learned potential PET-MAD, with D3's dispersion, relaxed 32 placings, and has a work of separation of 0.27 J/m² for this one", "CaWO₄ ends, before relaxing and in one cell of its face, in O, O₂ at 1.0 Å, Ca₂W₂O at 1.7 Å, O at 2.0 Å", "ZrSe₂ ends, before relaxing and in one cell of its face, in Se, Zr at 1.6 Å"], "other_endings": [], "bonding": "shortest distance across 2.86 Å (Se–O, the film's atom first); contacts within 1.17 times their covalent radii and 0.7 Å of both atoms' shortest: none", "structure": {"cell_A": [[6.732, 0.0, 0.0], [0.0, 7.385, 0.0], [0.0, 0.0, 56.0]], "symbols": "O O O O Ca Ca W W O O O O O O O O Ca Ca W W O O O O O O O O Ca Ca W W O O O O O O O O Ca Ca W W O O O O O O O O Ca Ca W W O O O O O O O O Ca Ca W W O O O O Se Zr Se Se Zr Se Se Zr Se Se Zr Se Se Zr Se Se Zr Se Se Zr Se Se Zr Se Se Zr Se Se Zr Se Se Zr Se Se Zr Se Se Zr Se Se Zr Se Se Zr Se Se Zr Se", "substrate_atoms": 72, "positions_from_the_learned_potential_A": [[0.2, 5.69, 6.78], [3.91, 5.94, 7.71], [1.71, 0.4, 7.91], [4.32, 1.53, 8.09], [6.63, 1.7, 8.66], [3.49, 3.78, 8.61], [0.0, 5.48, 8.47], [3.35, 0.04, 8.49], [5.79, 3.94, 8.66], [1.61, 5.08, 9.18], [6.03, 6.97, 9.28], [2.0, 2.26, 9.85], [3.33, 7.13, 10.28], [5.97, 2.2, 10.83], [3.79, 4.06, 10.92], [6.37, 5.14, 11.35], [2.0, 5.55, 11.58], [5.35, 7.35, 11.59], [2.01, 1.85, 11.59], [5.38, 3.68, 11.64], [1.01, 0.39, 11.84], [3.62, 1.55, 12.31], [1.36, 3.3, 12.41], [4.03, 5.85, 12.95], [5.35, 3.38, 13.39], [1.3, 5.92, 13.92], [5.77, 0.31, 14.02], [1.65, 1.47, 14.44], [4.02, 1.85, 14.71], [0.66, 3.69, 14.71], [4.02, 5.54, 14.71], [0.66, 0.0, 14.71], [3.03, 4.07, 14.99], [5.65, 5.23, 15.41], [3.38, 7.01, 15.51], [6.06, 2.16, 16.04], [0.64, 7.07, 16.48], [3.33, 2.22, 17.0], [1.06, 4.0, 17.11], [3.67, 5.16, 17.53], [6.05, 5.54, 17.8], [2.68, 0.0, 17.8], [6.05, 1.85, 17.8], [2.68, 3.69, 17.8], [5.06, 0.38, 18.08], [0.94, 1.53, 18.49], [5.4, 3.32, 18.6], [1.35, 5.85, 19.12], [2.67, 3.38, 19.57], [5.35, 5.94, 20.11], [3.08, 0.28, 20.2], [5.69, 1.46, 20.66], [1.36, 1.86, 20.9], [4.69, 3.69, 20.92], [1.34, 5.56, 20.89], [4.69, 0.0, 20.93], [0.34, 4.11, 21.2], [2.92, 5.19, 21.61], [0.73, 7.04, 21.69], [3.4, 2.08, 22.2], [4.72, 6.98, 22.68], [0.68, 2.23, 23.15], [5.1, 4.16, 23.26], [0.95, 5.3, 23.82], [3.25, 5.48, 23.96], [0.09, 0.15, 23.92], [3.37, 1.79, 23.99], [0.0, 3.75, 23.9], [2.39, 0.32, 24.4], [4.98, 1.45, 24.6], [2.78, 3.28, 24.75], [6.53, 3.47, 25.57], [0.14, 3.21, 49.22], [5.73, 1.35, 47.65], [1.21, 1.36, 46.09], [0.08, 3.2, 43.06], [5.68, 1.35, 41.49], [1.16, 1.35, 39.92], [0.08, 3.2, 36.83], [5.68, 1.35, 35.25], [1.16, 1.35, 33.68], [6.71, 3.19, 30.67], [5.57, 1.36, 29.08], [1.07, 1.35, 27.54], [0.14, 6.9, 49.22], [5.73, 5.04, 47.65], [1.21, 5.05, 46.09], [0.08, 6.89, 43.06], [5.68, 5.05, 41.49], [1.16, 5.04, 39.92], [0.08, 6.89, 36.83], [5.68, 5.05, 35.25], [1.16, 5.04, 33.68], [6.71, 6.91, 30.67], [5.58, 5.04, 29.11], [1.09, 5.06, 27.57], [3.51, 5.05, 49.22], [2.36, 3.2, 47.65], [4.58, 3.2, 46.09], [3.45, 5.05, 43.06], [2.31, 3.2, 41.49], [4.53, 3.2, 39.92], [3.45, 5.05, 36.83], [2.31, 3.2, 35.25], [4.53, 3.2, 33.68], [3.37, 5.06, 30.68], [2.2, 3.2, 29.12], [4.41, 3.2, 27.59], [3.51, 1.36, 49.22], [2.36, 6.89, 47.65], [4.58, 6.9, 46.09], [3.45, 1.35, 43.06], [2.31, 6.89, 41.49], [4.53, 6.89, 39.92], [3.45, 1.35, 36.83], [2.31, 6.89, 35.25], [4.53, 6.89, 33.68], [3.37, 1.35, 30.67], [2.2, 6.9, 29.13], [4.43, 6.88, 27.49]], "relaxed_positions_A": [[0.2, 5.69, 6.78], [3.91, 5.94, 7.71], [1.71, 0.4, 7.91], [4.32, 1.53, 8.09], [6.63, 1.7, 8.66], [3.49, 3.78, 8.61], [0.0, 5.48, 8.47], [3.35, 0.04, 8.49], [5.79, 3.94, 8.66], [1.61, 5.08, 9.18], [6.03, 6.97, 9.28], [2.0, 2.26, 9.85], [3.33, 7.13, 10.28], [5.97, 2.2, 10.83], [3.79, 4.06, 10.92], [6.37, 5.14, 11.35], [2.0, 5.55, 11.58], [5.35, 7.35, 11.59], [2.01, 1.85, 11.59], [5.38, 3.68, 11.64], [1.01, 0.39, 11.84], [3.62, 1.55, 12.31], [1.36, 3.3, 12.41], [4.03, 5.85, 12.95], [5.35, 3.38, 13.39], [1.3, 5.92, 13.92], [5.77, 0.31, 14.02], [1.65, 1.47, 14.44], [4.02, 1.85, 14.71], [0.66, 3.69, 14.71], [4.02, 5.54, 14.71], [0.66, 0.0, 14.71], [3.03, 4.07, 14.99], [5.65, 5.23, 15.41], [3.38, 7.01, 15.51], [6.06, 2.16, 16.04], [0.64, 7.07, 16.48], [3.33, 2.22, 17.0], [1.06, 4.0, 17.11], [3.67, 5.16, 17.53], [6.05, 5.54, 17.8], [2.68, 0.0, 17.8], [6.05, 1.85, 17.8], [2.68, 3.69, 17.8], [5.06, 0.38, 18.08], [0.94, 1.53, 18.49], [5.4, 3.32, 18.6], [1.35, 5.85, 19.12], [2.67, 3.38, 19.57], [5.36, 5.93, 20.11], [3.08, 0.27, 20.2], [5.69, 1.46, 20.64], [1.36, 1.86, 20.88], [4.7, 3.68, 20.91], [1.33, 5.56, 20.88], [4.69, -0.0, 20.92], [0.34, 4.1, 21.2], [2.93, 5.2, 21.59], [0.72, 7.04, 21.68], [3.41, 2.08, 22.19], [4.71, 6.99, 22.67], [0.69, 2.22, 23.14], [5.1, 4.14, 23.26], [0.95, 5.29, 23.78], [3.25, 5.47, 23.92], [0.09, 0.14, 23.89], [3.38, 1.79, 23.97], [0.01, 3.74, 23.89], [2.4, 0.32, 24.39], [5.0, 1.46, 24.59], [2.78, 3.27, 24.75], [6.55, 3.49, 25.57], [0.14, 3.21, 49.27], [5.72, 1.36, 47.71], [1.21, 1.37, 46.14], [0.08, 3.21, 43.11], [5.67, 1.36, 41.54], [1.16, 1.36, 39.97], [0.08, 3.21, 36.88], [5.67, 1.36, 35.31], [1.16, 1.36, 33.74], [6.73, 3.2, 30.69], [5.59, 1.37, 29.1], [1.08, 1.37, 27.56], [0.14, 6.91, 49.27], [5.72, 5.05, 47.71], [1.21, 5.06, 46.14], [0.08, 6.9, 43.11], [5.67, 5.06, 41.54], [1.16, 5.05, 39.97], [0.08, 6.9, 36.88], [5.67, 5.06, 35.31], [1.16, 5.05, 33.74], [6.72, 6.91, 30.7], [5.59, 5.05, 29.13], [1.1, 5.08, 27.59], [3.51, 5.06, 49.27], [2.36, 3.21, 47.71], [4.58, 3.21, 46.14], [3.44, 5.06, 43.11], [2.31, 3.21, 41.54], [4.53, 3.21, 39.97], [3.44, 5.06, 36.88], [2.31, 3.21, 35.31], [4.53, 3.21, 33.74], [3.37, 5.07, 30.71], [2.22, 3.22, 29.13], [4.42, 3.21, 27.59], [3.51, 1.37, 49.27], [2.36, 6.9, 47.71], [4.58, 6.9, 46.14], [3.44, 1.36, 43.11], [2.31, 6.9, 41.54], [4.53, 6.9, 39.97], [3.44, 1.36, 36.88], [2.31, 6.9, 35.31], [4.53, 6.9, 33.74], [3.38, 1.36, 30.7], [2.22, 6.91, 29.15], [4.44, 6.89, 27.52]], "largest_force_eV_per_A": 0.048}, "run_times": ["structure search with the learned potential PET-MAD and D3 (120 atoms): 183 s on 16 vCPUs (Intel Xeon).", "r²SCAN+rVV10 potentials and edges of a bulk crystal in our DFT code, 2 runs (3 to 12 atoms): 6 to 8 s each on 16 vCPUs (AMD EPYC, Intel Xeon).", "HSE06 band edges of a bulk crystal in our DFT code, 2 runs (3 to 12 atoms): 7 to 14 s each on 16 vCPUs (AMD EPYC).", "r²SCAN+rVV10 relaxation of a slab in our DFT code, 3 runs (48 to 120 atoms): 22 to 195 s each on 16 vCPUs (AMD EPYC).", "r²SCAN+rVV10 single point of a slab in our DFT code, 3 runs (48 to 120 atoms): 23 to 159 s each on 16 vCPUs (AMD EPYC)."]}